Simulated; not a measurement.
{"material": "A monolayer of CuBiP₂Se₆, of CuInP₂S₆'s type, in a vertical field", "series": ["A monolayer of CuBiP₂Se₆, of CuInP₂S₆'s type: the vertical field changes"], "method": "Plane-wave PAW DFT in VASP, for free-standing layers, in r²SCAN+rVV10, PBEsol and LDA at 600 eV and 6×6 k-points. Each method's structures were relaxed with no field or carriers, and their atoms are held, so only the electrons respond. A uniform field is applied across the layers, with a dipole correction. The stated field is the one in the vacuum, which is D/ε₀, and is positive upward. HSE06 gives single points on the r²SCAN+rVV10 structures, at 450 eV and 3×3 k-points. Levels are generalised Kohn–Sham ones, on the mesh and the lines of symmetry, or for HSE06 on its mesh and at the main method's edges and valleys. There is no spin or spin–orbit coupling. Each layer's type of structure is assumed, and it may never have been made in that form. The FFT grids are set by hand, so that compared runs share them, and VASP warns wherever one is under its accurate size.", "definitions": "The cell is hexagonal, with 10 atoms. The polar shift is the height of the mobile ion (Cu or Ag) over the middle of the chalcogens' two planes. The top of the reversal is the highest point of the path by which every cell reverses at once, with the lattice held and with no field or carriers. Its mirror image is then as high, and a path through a symmetric midway form crosses both. The opposite polarity is the polar form's mirror image, and so has these gaps and energies, and the opposite steps, at the opposite fields. The potential's step is the electrostatic potential in the vacuum above less that below, and so is positive where the dipole points up. Here the applied field's own drop is taken out, so the step has the layers' own dipole and the induced one. The screened thickness is the step's slope against the field, which for a uniform slab is its thickness times 1 − 1/ε. A gap is null where it wasn't calculated, or where the vacuum's own levels come near the conduction edge. Each list runs over the stated points.", "known_errors": ["The response to a field wasn't checked against measurements.", "With the atoms held, the lattice's own response is missing.", "Band edges and gaps weren't checked against measurements. These methods' gaps, HSE06's included, are usually under a free layer's quasiparticle gap."], "fields_V_per_nm": [-2, -1, -0.4, 0, 0.4, 1, 2], "polar form": {"potential's_step_mV": {"r²SCAN+rVV10": [-831.4, -270.8, 65.5, 289.7, 513.9, 850.2, 1410.9], "PBEsol": [-804.4, -239.8, 98.8, 324.6, 550.3, 889.0, 1453.5], "LDA": [-803.2, -239.1, 99.2, 324.8, 550.3, 888.6, 1452.7], "HSE06": [-827.7, null, null, 288.4, null, null, 1404.4]}, "screened_thickness_A": {"r²SCAN+rVV10": 5.61, "PBEsol": 5.64, "LDA": 5.64, "HSE06": 5.58}, "gap_eV": {"r²SCAN+rVV10": [1.694, 1.698, 1.7, 1.702, 1.703, 1.705, 1.708], "PBEsol": [1.256, 1.263, 1.267, 1.27, 1.273, 1.277, 1.281], "LDA": [1.24, 1.248, 1.253, 1.256, 1.259, 1.264, 1.272], "HSE06": [2.227, null, null, 2.241, null, null, 2.254]}}, "energies_meV_per_cell": {"the top of the reversal over the polar form": {"r²SCAN+rVV10": [67.7, 70.89, 72.86, 74.2, 75.55, 77.61, 81.14], "PBEsol": [30.42, 33.47, 35.35, 36.62, 37.9, 39.85, 43.17], "LDA": [30.64, 33.58, 35.39, 36.61, 37.84, 39.73, 42.94]}, "the mirror image of the reversal's top over the polar form": {"r²SCAN+rVV10": [57.29, 65.68, 70.78, 74.2, 77.63, 82.82, 91.55], "PBEsol": [16.93, 26.73, 32.65, 36.62, 40.6, 46.59, 56.65], "LDA": [17.19, 26.85, 32.69, 36.61, 40.54, 46.46, 56.39]}}, "r²SCAN+rVV10_structure_of_the_polar_form": {"cell_A": [[5.6792, -3.2789, 0.0], [5.6792, 3.2789, 0.0], [0.0, 0.0, 18.0]], "fractional_positions": {"Cu": "0.3333 0.3333 0.5710", "Bi": "0.6667 0.6667 0.4833", "P": "0.0000 0.0000 0.5593; 0.0000 0.0000 0.4333", "Se": "0.9866 0.3265 0.5994; 0.6579 0.2916 0.4007; 0.6869 0.9866 0.5994; 0.0505 0.6579 0.4007; 0.3265 0.6869 0.5994; 0.2916 0.0505 0.4007"}}, "run_times": ["r²SCAN+rVV10 relaxation in VASP, 4 runs (10 atoms): 720 to 2,457 s each on 32 vCPUs (AMD EPYC, Intel Xeon).", "r²SCAN+rVV10 relaxation in VASP, 5 runs (10 atoms): 368 to 1,804 s each on 16 vCPUs (AMD EPYC).", "r²SCAN+rVV10 elastic band in VASP, 6 runs (10 atoms): 1,894 to 3,212 s each on 32 vCPUs (AMD EPYC).", "r²SCAN+rVV10 single point and bands in a field in VASP, 12 runs (10 atoms): 226 to 445 s each on 32 vCPUs (AMD EPYC, Intel Xeon).", "r²SCAN+rVV10 single point and bands in VASP, 2 runs (10 atoms): 327 to 409 s each on 32 vCPUs (AMD EPYC).", "PBEsol relaxation in VASP, 2 runs (10 atoms): 570 to 1,607 s each on 8 vCPUs (AMD EPYC).", "PBEsol relaxation in VASP, 4 runs (10 atoms): 779 to 949 s each on 16 vCPUs (AMD EPYC).", "PBEsol elastic band in VASP, 4 runs (10 atoms): 1,450 to 2,201 s each on 32 vCPUs (AMD EPYC, Intel Xeon).", "PBEsol single point and bands in a field in VASP, 6 runs (10 atoms): 153 to 277 s each on 16 vCPUs (AMD EPYC, Intel Xeon).", "PBEsol single point and bands in VASP (10 atoms): 172 s on 16 vCPUs (AMD EPYC).", "PBEsol single point and bands in a field in VASP, 6 runs (10 atoms): 150 to 197 s each on 32 vCPUs (AMD EPYC).", "PBEsol single point and bands in VASP (10 atoms): 161 s on 32 vCPUs (AMD EPYC).", "LDA relaxation in VASP, 2 runs (10 atoms): 389 to 1,551 s each on 8 vCPUs (AMD EPYC).", "LDA relaxation in VASP, 4 runs (10 atoms): 668 to 1,105 s each on 16 vCPUs (AMD EPYC, Intel Xeon).", "LDA elastic band in VASP, 3 runs (10 atoms): 1,875 to 1,934 s each on 32 vCPUs (AMD EPYC).", "LDA single point and bands in a field in VASP, 6 runs (10 atoms): 150 to 274 s each on 16 vCPUs (AMD EPYC).", "LDA single point and bands in VASP (10 atoms): 305 s on 16 vCPUs (Intel Xeon).", "LDA single point and bands in a field in VASP, 6 runs (10 atoms): 142 to 190 s each on 32 vCPUs (AMD EPYC, Intel Xeon).", "LDA single point and bands in VASP (10 atoms): 233 s on 32 vCPUs (AMD EPYC).", "HSE06 single point in VASP, 3 runs (10 atoms): 364 to 461 s each on 32 vCPUs (AMD EPYC)."]}